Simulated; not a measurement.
{"step": "C2H5* + O* → C2H4* + OH*", "face": "Rh(211)", "method": "r²SCAN+rVV10 single points in two plane-wave PAW programs, our DFT code and VASP 6.6.1 (at 600 eV, mostly on its GW or hard potentials, with real-space projectors and from a rough start in RPBE), on a saddle and the minima on its two sides, as rev-vdW-DF2 made them from a learned potential's path. They share the slab of 72 atoms, the k-mesh and the smearing. Both values are without spin, so that they can be compared. rev-vdW-DF2 found no moment at the saddle, though r²SCAN may have a lower, magnetic state. The minima needn't be the lowest states of the reactants and products, and a star marks what is adsorbed. This tests the programs, and says nothing of the functional's own error.", "bonded": {"before": "C to 2 Rh; H to 1 Rh (×2); C to 1 Rh; O to 3 Rh", "top": "C to 2 Rh; C to 1 Rh; H to 1 Rh; O to 2 Rh", "after": "C to 2 Rh; H to 1 Rh; C to 1 Rh; O to 2 Rh"}, "top_above_the_minimum_before_it_eV": {"our DFT code": 0.866, "VASP": 0.864, "difference": "0.002 eV, 0.2% of their mean size"}, "top_above_the_minimum_after_it_eV": {"our DFT code": 1.02, "VASP": 1.015, "difference": "0.005 eV, 0.5% of their mean size"}, "run_times": ["r²SCAN+rVV10 single point on a slab in our DFT code, with a search for lower electronic states, 3 runs (80 atoms): 169 to 627 s each on 16 vCPUs (AMD EPYC, Intel Xeon)."]}